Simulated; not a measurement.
{"title": "C dissolved in Ta₅N₆, between its sites and at its vacancies", "series": ["C in conducting nitrides, at vacancies", "C in conducting nitrides, between the sites", "Light impurities in Ta₅N₆, at N vacancies", "Light impurities in Ta₅N₆, at Ta vacancies", "Light impurities in Ta₅N₆, between the sites"], "method": "Plane-wave PAW DFT in VASP 6.6.1, in a neutral periodic cell of the ideal crystal, of fixed size, with no spin–orbit coupling. The supercells have no spin, though PBEsol tested the guest's main structures for a moment. The learned potentials PET-MAD-S 1.6 and PET-OMat-S 1.0 proposed structures and shaped the optimiser's steps, and give none of the values. r²SCAN relaxed them with quicker settings: a coarse 2×2×1 k-mesh, a smearing of 0.2 eV, a cutoff of 400 eV, and softer PAW datasets, some with fewer semicore shells. Those also gave the guest's force constants, by central differences with the host held still. Its final energies are single points at 500 eV, with the recommended or harder datasets, on a 6×6×3 mesh in the coarse mesh's density (Harris's energy), extrapolated from a smearing of 0.1 eV to none. For those each structure was given any symmetry that it had within 0.1 Å, and stretched to those datasets' lattice, which was relaxed at 800 eV. r²SCAN+rVV10, PBEsol and RPBE gave single points at those structures on the coarse mesh, stretched to each one's own lattice (for r²SCAN+rVV10 only to first order, by the pressure), and take r²SCAN's correction for the mesh and its force constants. Each relaxed its own gases and elements.", "search": "Each potential relaxed the guest from starts all over the crystal and within 2.8 Å of each vacancy, and shook the lowest forms. Forms with a neighbour of another element in the vacancy, and the guest at that neighbour's site, were also sought. r²SCAN screened the unlike low ones by single points, and relaxed the likeliest. A lower form can be missed, and the guest meets no other defect or guest. Twenty random cases were searched again, harder and from another seed but with the same potentials. They gave no lower interstitial, and one trap that was 0.04 eV lower. ", "definitions": "A solution energy is that of putting one guest atom in the crystal, in the lowest form found, and is positive where that costs energy. It's static unless it has the zero-point energies, of the guest and the gas alone. At a vacancy the guest may take the empty site or lie beside it, and the removed atom joins its own pure element (N₂ gas; body-centred cubic Ta), so those energies are lower in a crystal that is poor in that element, and the sites are not for one equilibrium. A binding energy is that gained when an interstitial guest meets a vacancy that is already there. A solubility is the guests per host atom in equilibrium with 1 bar of each named gas, for an ideal gas and guests that don't meet. Above about −2 it only says how far the guest's activity must fall for the solution to be dilute, and any compound that the guest forms with the host would cap it. Values at a temperature count the guest's own harmonic vibrations and its equivalent places, but not the host's vibrations, expansion, melting or changes of phase, which can be worth a decade or two. A relaxation volume is the defect's swelling of the crystal at a fixed shape: the rise in the cell's pressure times its volume, over the bulk modulus for an even scaling of the perfect crystal. A free crystal's can differ much where the crystal is anisotropic or its atoms shift under pressure, and a small one even in sign. The strain energy is roughly what the even swelling would release, and hasn't been taken off.", "known_errors": "We found no sound measurement for this sort of guest and host, so these values are unchecked. In tests, a still finer mesh moved solution and binding energies by up to 0.07 eV (6%) in eight cases, harder datasets at 600 eV by up to 0.04 eV (1%) in six, and a self-consistent density moved five solution energies by up to 0.03 eV (1%). Seventeen metals' vacancies were within 3% of a second program's. The fine mesh's own correction can be 0.6 eV (20 to 60%), so the other methods, which borrow it, aren't wholly independent. The cell's size wasn't tested. Relaxation volumes come from the coarse mesh, and were up to 12% off for five interstitials, and probably about 20% for copper's vacancy, though one doubtful test gave 50%.", "doubts": ["Some of these results are doubtful; see the notes after them."], "host": {"name": "Ta₅N₆", "structure": "Nb₅N₆ type, with ordered metal vacancies", "space_group": "P6_3/mcm (193)", "r²SCAN lattice constants, Å": [5.192, 5.192, 10.434], "r²SCAN bulk modulus, under a uniform stretch with no relaxation, GPa": 341, "supercell": "176 sites, about 10 Å or more from their images", "formation energy, eV per atom": {"r²SCAN": -1.28, "r²SCAN+rVV10": -1.35, "PBEsol": -1.3, "RPBE": -0.93}, "r²SCAN mean Bader charges, e": {"Ta": 1.99, "N": -1.66}}, "forms": {"as an interstitial": {"solution energy, eV": {"from diamond": {"static": {"r²SCAN": 3.79, "r²SCAN+rVV10": 3.8, "PBEsol": 3.92, "RPBE": 3.64}}, "from CH₄, leaving H₂": {"static": {"r²SCAN": 5.14, "r²SCAN+rVV10": 5.02, "PBEsol": 5.22, "RPBE": 5.09}, "with zero-point energies": {"r²SCAN": 4.61, "r²SCAN+rVV10": 4.49, "PBEsol": 4.7, "RPBE": 4.58}}}, "agreement": "r²SCAN, r²SCAN+rVV10, PBEsol and RPBE put the static solution energy from diamond from 3.64 to 3.92 eV, a spread of 7% of r²SCAN's value.", "log₁₀ of the solubility in this form": {"under CH₄ and H₂": {"100 °C": {"r²SCAN": -59.5, "r²SCAN+rVV10": -58.0, "PBEsol": -60.8, "RPBE": -59.2}, "400 °C": {"r²SCAN": -30.9, "r²SCAN+rVV10": -30.0, "PBEsol": -31.6, "RPBE": -30.7}, "800 °C": {"r²SCAN": -17.4, "r²SCAN+rVV10": -16.8, "PBEsol": -17.8, "RPBE": -17.3}}}, "r²SCAN's lowest form": {"form": "The guest is on a site of N, 0.23 Å from its centre. An atom of N (1.4 Å from the guest) lies off the sites, or shares one.", "guest's nearest atoms' distances, Å": {"N": [1.38]}, "guest's Bader charge, e": -0.88, "guest's Bader volume, Å³": 8.2, "quanta of the guest's vibrations, meV": [71, 83, 125], "relaxation volume, Å³": 7.1, "strain energy of the fixed cell, eV": 0.03, "atoms around the guest (x y z from it, Å)": "N 0.27 0.47 1.26; Ta 1.73 -0.01 -1.25; Ta -0.87 1.50 -1.25; Ta -0.92 -1.60 -1.14; Ta 0.84 -1.47 1.46; Ta -1.69 -0.01 1.46; N -0.05 -0.08 -2.54; N 2.55 -1.47 0.17; N -2.55 1.47 0.17; N 2.64 1.44 0.19; N -0.07 3.00 0.19; N 0.04 -3.05 0.20; N -2.66 -1.49 0.20; N -0.87 -1.50 2.78; N 1.84 -0.18 2.89; N -1.08 1.51 2.89"}}, "at the N vacancy": {"lone vacancy's formation energy, eV": {"r²SCAN": 2.53, "r²SCAN+rVV10": 2.71, "PBEsol": 2.83, "RPBE": 1.98}, "solution energy, with the making of the vacancy, eV": {"from diamond": {"static": {"r²SCAN": 1.02, "r²SCAN+rVV10": 1.16, "PBEsol": 1.32, "RPBE": 0.55}}, "from CH₄, leaving H₂": {"static": {"r²SCAN": 2.37, "r²SCAN+rVV10": 2.39, "PBEsol": 2.61, "RPBE": 2.0}, "with zero-point energies": {"r²SCAN": 1.83, "r²SCAN+rVV10": 1.84, "PBEsol": 2.09, "RPBE": 1.48}}}, "binding energy, eV": {"static": {"r²SCAN": 5.3, "r²SCAN+rVV10": 5.35, "PBEsol": 5.44, "RPBE": 5.07}, "with zero-point energies": {"r²SCAN": 5.31, "r²SCAN+rVV10": 5.36, "PBEsol": 5.45, "RPBE": 5.08}}, "agreement": "r²SCAN, r²SCAN+rVV10, PBEsol and RPBE put the static binding energy from 5.07 to 5.44 eV, a spread of 7% of r²SCAN's value.", "log₁₀ of the vacancies per host atom that would trap half of the guests": {"100 °C": {"r²SCAN": -72.0, "r²SCAN+rVV10": -72.7, "PBEsol": -73.9, "RPBE": -68.9}, "400 °C": {"r²SCAN": -40.1, "r²SCAN+rVV10": -40.4, "PBEsol": -41.1, "RPBE": -38.3}, "800 °C": {"r²SCAN": -25.3, "r²SCAN+rVV10": -25.5, "PBEsol": -25.9, "RPBE": -24.2}}, "in r²SCAN": {"form": "The guest is on a site of N, 0.06 Å from its centre.", "guest's nearest atoms' distances, Å": {"Ta": [2.08, 2.08, 2.17, 2.17, 2.25], "N": [2.7]}, "guest's Bader charge, e": -1.72, "guest's Bader volume, Å³": 11.7, "quanta of the guest's vibrations, meV": [65, 94, 94], "relaxation volume, Å³": 1.1, "strain energy of the fixed cell, eV": 0.0, "atoms around the guest (x y z from it, Å)": "Ta 0.86 1.47 -1.21; Ta 0.86 -1.47 -1.21; Ta -0.87 1.46 1.34; Ta -0.87 -1.46 1.34; Ta 1.81 0.00 1.34; N 0.07 0.00 2.70; N -0.01 2.98 0.01; N -0.01 -2.98 0.01; N 2.60 1.55 0.01; N 2.60 -1.55 0.01; N -2.61 1.54 0.01; N -2.61 -1.54 0.01; N 1.70 0.00 -2.52; N -0.82 1.55 -2.54; N -0.82 -1.55 -2.54"}}, "at the Ta vacancy": {"site": "Ta has 2 kinds of site, and its lowest vacancy found is on the Wyckoff site 4d with or without the guest.", "lone vacancy's formation energy, eV": {"r²SCAN": -0.21, "r²SCAN+rVV10": 0.01, "PBEsol": 0.86, "RPBE": -0.22}, "solution energy, with the making of the vacancy, eV": {"from diamond": {"static": {"r²SCAN": 3.8, "r²SCAN+rVV10": 4.05, "PBEsol": 5.14, "RPBE": 3.68}}, "from CH₄, leaving H₂": {"static": {"r²SCAN": 5.14, "r²SCAN+rVV10": 5.27, "PBEsol": 6.43, "RPBE": 5.13}, "with zero-point energies": {"r²SCAN": 4.62, "r²SCAN+rVV10": 4.75, "PBEsol": 5.92, "RPBE": 4.62}}}, "binding energy, eV": {"static": {"r²SCAN": -0.21, "r²SCAN+rVV10": -0.24, "PBEsol": -0.35, "RPBE": -0.25}, "with zero-point energies": {"r²SCAN": -0.21, "r²SCAN+rVV10": -0.24, "PBEsol": -0.35, "RPBE": -0.25}}, "agreement": "r²SCAN, r²SCAN+rVV10, PBEsol and RPBE put the static binding energy from -0.35 to -0.21 eV, a spread of 67% of r²SCAN's value.", "note": "The guest is hardly bound, or repelled, at the places tried near that vacancy, and one further off may bind it more.", "in r²SCAN": {"form": "The guest is on a site of N, 0.27 Å from its centre. Sites with no atom of their own within 0.7 Å: Ta (2.2 Å from the guest), Ta (3.7 Å from the guest). An atom of N (1.4 Å from the guest) lies off the sites, or shares one. An atom of Ta (3.0 Å from the guest) lies off the sites, or shares one.", "guest's nearest atoms' distances, Å": {"N": [1.37]}, "guest's Bader charge, e": -0.73, "guest's Bader volume, Å³": 8.4, "quanta of the guest's vibrations, meV": [67, 89, 124], "relaxation volume, Å³": 5.8, "strain energy of the fixed cell, eV": 0.02, "atoms around the guest (x y z from it, Å)": "N -0.29 0.51 -1.24; Ta 0.81 -1.18 -1.55; Ta -0.93 1.41 1.28; Ta 1.79 -0.06 1.14; Ta -0.94 -1.57 1.16; N 0.02 -0.10 2.53; N -0.04 2.90 -0.04; N 2.57 1.46 -0.18; Ta -1.21 2.28 -1.48; N -0.06 -3.00 -0.24; N 2.52 -1.64 -0.27; N -2.64 1.49 -0.20; N -2.64 -1.65 -0.26; N -0.81 -1.66 -2.84; N 1.71 -0.15 -2.96"}}}, "notes_on_the_results": {"doubts": ["In r²SCAN, vacancies of all its elements, in the crystal's own proportions, cost only 0.01 eV each. So the real crystal is probably full of them, and the ideal one may describe it poorly."]}, "run_times": ["a perfect crystal, relaxed in r²SCAN in VASP, 4 runs (1 to 22 atoms): 60 to 2,534 s each on 32 vCPUs (AMD EPYC).", "a perfect crystal, relaxed in PBEsol in VASP, 3 runs (1 to 22 atoms): 49 to 674 s each on 32 vCPUs (AMD EPYC, Intel Xeon).", "a perfect crystal, relaxed in RPBE in VASP, 3 runs (1 to 22 atoms): 35 to 767 s each on 32 vCPUs (AMD EPYC, Intel Xeon).", "a perfect crystal, relaxed in r²SCAN+rVV10 in VASP, 3 runs (1 to 22 atoms): 68 to 1,113 s each on 32 vCPUs (AMD EPYC).", "a reference gas, relaxed in r²SCAN in VASP, with its vibrations, 3 runs (2 to 5 atoms): 197 to 443 s each on 16 vCPUs (AMD EPYC).", "a reference gas, relaxed in PBEsol in VASP, with its vibrations, 3 runs (2 to 5 atoms): 131 to 223 s each on 16 vCPUs (AMD EPYC).", "a reference gas, relaxed in RPBE in VASP, with its vibrations, 3 runs (2 to 5 atoms): 90 to 269 s each on 16 vCPUs (AMD EPYC, Intel Xeon).", "a reference gas, relaxed in r²SCAN+rVV10 in VASP, with its vibrations, 3 runs (2 to 5 atoms): 550 to 2,214 s each on 16 vCPUs (AMD EPYC).", "single points in r²SCAN and r²SCAN+rVV10 in VASP, with Bader charges by critic2, and r²SCAN's levels on the fine mesh, 9 runs (175 to 177 atoms): 5,093 to 14,893 s each on 32 vCPUs (AMD EPYC, Intel Xeon).", "a PBEsol single point in VASP, on the coarse mesh, 9 runs (175 to 177 atoms): 899 to 1,597 s each on 16 vCPUs (AMD EPYC, Intel Xeon).", "a RPBE single point in VASP, on the coarse mesh, 9 runs (175 to 177 atoms): 979 to 1,561 s each on 16 vCPUs (AMD EPYC, Intel Xeon).", "a search for forms and paths with the learned potential PET-MAD-S 1.6, which only proposes structures (177 atoms): 7,742 s on 8 vCPUs (AMD EPYC).", "a search for forms and paths with the learned potential PET-OMat-S 1.0, which only proposes structures (177 atoms): 4,026 s on 8 vCPUs (AMD EPYC).", "the choice of the next runs, with any further paths from the learned potential PET-MAD-S 1.6, 7 runs: 4 to 9 s each on 4 vCPUs (AMD EPYC, Intel Xeon).", "a r²SCAN single point in VASP, to screen a proposed structure, 84 runs (175 to 177 atoms): 726 to 2,371 s each on 16 vCPUs (AMD EPYC, Intel Xeon).", "a r²SCAN relaxation in VASP, with the guest's force constants, 5 runs (176 to 177 atoms): 2,636 to 4,690 s each on 32 vCPUs (AMD EPYC, Intel Xeon).", "a r²SCAN search for a saddle in VASP, with the guest's force constants and a descent to its ends, 3 runs (177 atoms): 6,306 to 15,846 s each on 32 vCPUs (AMD EPYC, Intel Xeon).", "PBEsol single points in VASP, with and without spin, 4 runs (176 to 177 atoms): 1,734 to 2,344 s each on 16 vCPUs (AMD EPYC, Intel Xeon).", "a search for single sites' forms with the learned potential PET-MAD-S 1.6, which only proposes structures, 2 runs (175 atoms): 967 to 2,191 s each on 4 vCPUs (AMD EPYC).", "a search for single sites' forms with the learned potential PET-OMat-S 1.0, which only proposes structures, 2 runs (175 atoms): 556 to 1,292 s each on 4 vCPUs (AMD EPYC).", "a r²SCAN relaxation in VASP, 2 runs (175 atoms): 1,567 to 1,933 s each on 32 vCPUs (AMD EPYC, Intel Xeon).", "a search for the guest's forms at a vacancy with the learned potential PET-MAD-S 1.6, which only proposes structures, 4 runs (176 atoms): 347 to 970 s each on 8 vCPUs (AMD EPYC, Intel Xeon).", "a search for the guest's forms at a vacancy with the learned potential PET-OMat-S 1.0, which only proposes structures, 2 runs (176 atoms): 199 to 387 s each on 8 vCPUs (AMD EPYC)."]}